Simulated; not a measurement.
{"capacitor": "A film of wurtzite GaN (0001), 8 cation planes thick, at the polar bulk's lattice, between Ir(111) electrodes", "model": "It's a periodic stack at 0 K, which starts as one domain with abrupt, coherent interfaces, though the search may move their outermost anions. One slab of the electrode joins the film's top to the next image's bottom, which shorts the capacitor. The cell's area is 26.3 Å², each plane has 3 of the film's cations, and the electrodes are strained onto it. Unless a change is named, the film starts stoichiometric, in whole bilayers. Polarisation is counted from the flat, layered form's, so it points to the metal-polar face.", "method": "Plane-wave PAW DFT in VASP 6.6.1 at 520 eV, with 6 irreducible k-points, Gaussian smearing of 0.15 eV and no spin. For each face the learned potential PET-MAD proposed structures, from a basin-hopping search of the registry and the outermost atoms' places, at one orientation of the electrode. Where it found several low ones, they were ranked by three DFT steps each, in a film of 6 cation planes whose middle was held as in the bulk. The whole stack's atoms and its third cell vector were then relaxed in r²SCAN+rVV10, with PET-MAD proposing the steps. Every other method is a single point on that structure. A barrier is the distance from the Fermi level to the film's band edge, extrapolated to its outermost cations along the straight line of the electrostatic potential at its middle's atoms, whose slope is the field. In a polar (001) fluorite that line is fitted with a tail from each face, which falls to 31% a plane, so its field is the one that the middle would have without the faces' distortions. r²SCAN+rVV10's edges are those of a crystal that repeats the film's middle, on a Γ-centred mesh and without spin–orbit coupling. Each other method's edges are those, moved by its difference from r²SCAN+rVV10 in the bulk. r²SCAN+rVV10, PBEsol, LDA and RPBE, whose gaps are too small, are each self-consistent in the whole stack. The values with HSE06's edges keep r²SCAN+rVV10's potential and Fermi level in the stack. Here HSE06 is also self-consistent in the whole stack, electrode included, on a coarser mesh of 2 irreducible k-points. Its difference from r²SCAN+rVV10 on that mesh is added to r²SCAN+rVV10's values on the usual one. A hybrid isn't reliable in metals, so neither HSE06 value is a reference for the other.", "known_errors": "These ideal interfaces miss our marks against measured ones, which are rough, oxidised and full of defects. Our 52 barriers with HSE06's edges are a mean of 0.6 eV (28%) off, counting three that we couldn't calculate as wholly wrong, and their changes between electrodes 0.47 eV (94%), with 71% of signs right. In GaN the Fermi level always came out too near the valence band, by up to 1.2 eV. In our own tests, HSE06 in the whole stack differed from its edges alone by a mean of 0.15 eV, and by up to 0.7 (25%). An electrode twice as thick moved two stacks' barriers by up to 0.07 eV (3%), and Quantum ESPRESSO matched VASP's PBEsol barriers to a mean of 0.01 eV (under 1%). Faces of nearly the same energy can have very different barriers, and the search can miss a lower one. Between HfO₂, Hf₀.₅Zr₀.₅O₂ and ZrO₂ on one electrode, beyond the usual shift between those films, 30% of the barriers differed by over 0.25 eV (14% of their mean), and the worst by 2.5 eV, which can reverse the change on switching. So such a difference may come from the face that was found, and not from the film or electrode.", "numerical_checks": "The relaxation took 4 DFT points, and left a largest force of 0.025 eV/Å. A single point with spin ended with no moment over 0.05 µB. A finer k-mesh moves PBEsol's barriers by up to 0.007 eV (0.4% of its gap), and the voltage across the film from 0.528 to 0.537 V (by 2%).", "the_film's_bulk": {"lattice": "stress-free", "atoms_in_its_cell": 4, "that_cell's_r²SCAN+rVV10_edges_A": [3.181, 3.181, 5.181], "angles_deg": [90.0, 90.0, 120.0], "gaps_eV": {"r²SCAN+rVV10": 2.32, "PBEsol": 1.91, "LDA": 1.96, "RPBE": 2.01, "TASK": 3.0, "HSE06": 3.25}, "the_polar_phase's_r²SCAN+rVV10_polarisation_across_the_film_uC_per_cm2": 133.9, "its_PBEsol_optical_permittivity": 5.9}, "the_electrodes": {"crystal": "fcc Ir", "face": "Ir(111)", "r²SCAN+rVV10_bulk_a_b_c_A": [3.847, 3.847, 3.847], "principal_strains_to_fit_the_film_percent": [1.3, 1.3], "atomic_planes": 5, "atoms_in_its_first_plane": {"Ir": 4}}, "outcome_polarised_upwards": "It stays polar, with 101% of the bulk's polarisation across its middle.", "barriers_at_the_bottom_and_top_eV": {"HSE06's edges on r²SCAN+rVV10's line-up": {"for_electrons": [1.46, 2.02], "for_holes": [1.79, 1.23]}, "r²SCAN+rVV10": {"for_electrons": [1.09, 1.64], "for_holes": [1.23, 0.67]}, "PBEsol": {"for_electrons": [0.81, 1.33], "for_holes": [1.1, 0.57]}, "LDA": {"for_electrons": [0.86, 1.38], "for_holes": [1.1, 0.59]}, "RPBE": {"for_electrons": [0.87, 1.41], "for_holes": [1.15, 0.6]}, "HSE06 in the whole stack": {"for_electrons": [1.75, 2.26], "for_holes": [1.5, 0.99]}}, "upward_field_in_the_film_MV_per_cm": {"r²SCAN+rVV10": 3.1, "PBEsol": 2.9, "LDA": 2.8, "RPBE": 3.0, "HSE06 in the whole stack": 2.8}, "barriers_on_the_coarser_mesh_eV": {"r²SCAN+rVV10": {"for_electrons": [1.1, 1.7], "for_holes": [1.21, 0.62]}, "HSE06": {"for_electrons": [1.76, 2.31], "for_holes": [1.48, 0.94]}}, "run_times": ["r²SCAN+rVV10 relaxation of the film's bulk crystal in VASP (4 atoms): 376 s on 32 vCPUs (AMD EPYC).", "r²SCAN+rVV10, PBEsol, LDA, RPBE, TASK band edges of the film's bulk crystal in VASP (4 atoms): 32 s on 32 vCPUs (AMD EPYC).", "HSE06 band edges of the film's bulk crystal in VASP (4 atoms): 191 s on 32 vCPUs (AMD EPYC).", "r²SCAN+rVV10 Berry phases and PBEsol optical permittivity of the film's bulk crystal in VASP (4 atoms): 230 s on 32 vCPUs (AMD EPYC).", "r²SCAN+rVV10 relaxation of an electrode's bulk crystal in VASP (4 atoms): 359 s on 16 vCPUs (AMD EPYC).", "search for an interface's structure with the learned potential PET-MAD, 2 runs (44 atoms): 191 to 255 s each on 32 vCPUs (AMD EPYC, Intel Xeon).", "first relaxation of a capacitor with the learned potential PET-MAD, 5 runs (56 to 68 atoms): 10 to 21 s each on 8 vCPUs (AMD EPYC).", "r²SCAN+rVV10 relaxation of a capacitor in VASP, with steps from PET-MAD, 5 runs (56 to 68 atoms): 1,282 to 1,732 s each on 32 vCPUs (AMD EPYC, Intel Xeon).", "r²SCAN+rVV10 single point of a capacitor in VASP, with Bader charges by critic2 (68 atoms): 561 s on 32 vCPUs (Intel Xeon).", "PBEsol, LDA, RPBE single points of a capacitor in VASP (68 atoms): 561 s on 32 vCPUs (Intel Xeon).", "PBEsol single point of a capacitor in VASP (68 atoms): 398 s on 32 vCPUs (Intel Xeon).", "r²SCAN+rVV10 single point of a capacitor with spin in VASP (68 atoms): 1,388 s on 32 vCPUs (AMD EPYC).", "single points of a capacitor in VASP, with no result: 693 s on 32 vCPUs (Intel Xeon).", "r²SCAN+rVV10 band edges and Berry phase of a crystal that repeats the film's middle in VASP (4 atoms): 58 s on 32 vCPUs (AMD EPYC).", "r²SCAN+rVV10, HSE06 single points of a capacitor in VASP (68 atoms): 16,631 s on 32 vCPUs (AMD EPYC)."]}